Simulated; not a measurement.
{"material": "P2₁2₁2₁ BaGeO₃(001) on R-3m Bi₂Te₃(0001)", "family": "junctions of semiconductors and insulators", "design": {"substrate": "Bi2Te3", "film": "BaGeO3", "fit": 1}, "method": "One abrupt interface between two stoichiometric slabs in vacuum, at 0 K, with the film strained to the substrate. Indices are on the axes of each space group's standard setting. Each crystal was relaxed beforehand in r²SCAN+rVV10 in VASP. The learned potential PET-MAD ranked its faces and endings, and with D3 chose the arrangement, and but for magnetic metals and some other magnets set the film's thinning and inner displacements and each slab's far face, which DFT holds as they are. r²SCAN+rVV10 in our DFT code (PAW, 480 eV, dipole correction) relaxed up to 6 Å on each side of the interface, and the same atoms of each slab alone, for up to three pairs of endings. The values are those of the pair with the highest work of separation less the cost of its two cuts, which is the potential's less what the bare slabs gain in DFT. Band edges are those of the unstrained bulk crystals in HSE06, plus any spin–orbit shift, lined up by the atoms' potentials in each slab's middle, and followed to the interface along any field there. The spin–orbit shifts of Bi₂Te₃ are HSE06's own, on that build. They're how far the whole zone's edges move, against the mean potential, when the coupling is turned on. The spin–orbit shifts of BaGeO₃ are from r²SCAN in VASP.", "check_against_measurements": {"summary": "The valence offsets were compared with published measurements on 103 pairs, whatever face was measured, and the conduction offsets on 40, many of them derived from measured gaps. They were 0.91 and 0.93 eV off (root mean square). Half of the valence offsets were within 0.38 eV, but 19 missed by over 1 eV, and the worst by 3.9 eV. Sorted afterwards, those with a face that is said to be made neutral by a partly filled plane, or with a warning of a field, did no better than predicting no change, and those with a gap of over 6 eV were about 1.2 eV off. The work and the dipole are unchecked. About a fifth of the library was added after this comparison: most of its magnets, ordered alloys and semimetals, every crystal of over 24 atoms, and those with Pr, Nd or a noble gas.", "properties": {"valence offset": {"bar": "missed, with a mean error in a change of 0.92 eV, against a bar of 0.35 and 1.76 for predicting no change", "least_change_taken_as_resolved": "0.95 eV"}, "conduction offset": {"bar": "missed, with a mean error in a change of 0.70 eV, against a bar of 0.35 and 1.42 for predicting no change", "least_change_taken_as_resolved": "0.95 eV"}}}, "known_limit": "Our DFT code often warns that a k-mesh, which is shifted off Γ, lacks the crystal's symmetry. For 107 bulk crystals with that warning, the HSE06 gaps were within 0.1 eV of VASP's. Its effect on the slabs is untested.", "warnings": ["Nothing tests how far the two crystals would react in time, or whether this interface could be grown. Other faces, endings or oxygen contents can give very different values."], "caution": "Some of these results are doubtful; see the notes after them.", "substrate": {"formula": "Bi2Te3", "space_group": "R-3m", "lattice_lengths_A": [4.393, 4.393, 31.582], "face": "(0001)", "cells_in_the_ending": 1, "outer_planes_before_relaxing": "Te, Bi at 1.7 Å", "on_the_relaxed_bare_face": "each element's outermost atom lies at a depth of 0.0 Å for Te and 1.7 Å for Bi", "hse06_gap_eV": 0.08, "r2scan_rvv10_gap_without_spin_orbit_coupling_eV": 0.72, "spin_orbit_coupling_included": true, "bare_ionisation_energy_eV": 5.3, "bare_electron_affinity_eV": 5.21}, "film": {"formula": "BaGeO3", "space_group": "P2_12_12_1", "lattice_lengths_A": [4.594, 5.7, 12.793], "face": "(001)", "cells_in_the_ending": 1, "outer_planes_before_relaxing": "O, Ba at 0.5 Å, GeO at 1.2 Å, O at 1.6 Å", "on_the_relaxed_bare_face": "each element's outermost atom lies at a depth of 0.0 Å for O, 0.4 Å for Ba and 1.2 Å for Ge", "note": "The lattice lengths are the unstrained crystal's, and the bare levels the strained film's.", "hse06_gap_eV": 5.5, "r2scan_rvv10_gap_without_spin_orbit_coupling_eV": 4.32, "spin_orbit_coupling_included": true, "bare_ionisation_energy_eV": 6.59, "bare_electron_affinity_eV": 1.09}, "fit": "4 cells of BaGeO₃(001) on 6 of Bi₂Te₃(0001), with [100] along [1-210], in 100.3 Å² and 210 atoms; the film is strained by +0.1% and −4.4% in the plane and +2.3% along its normal", "values": {"valence_offset_eV": -1.55, "conduction_offset_eV": 3.87, "work_of_separation_J_per_m2": 0.27, "shortest_distance_across_A": 3.2, "interface_dipole_eV": -0.26, "alignment": "straddling (type I), with the lower conduction edge in Bi₂Te₃ and the higher valence edge in Bi₂Te₃"}, "standard_errors": {}, "definitions": {"valence_offset_eV": "The film's valence edge less the substrate's.", "conduction_offset_eV": "The film's conduction edge less the substrate's.", "work_of_separation_J_per_m2": "The energy to part the interface into two relaxed slabs, with the film still strained.", "shortest_distance_across_A": "The shortest distance between an atom of the substrate and one of the film.", "interface_dipole_eV": "How far joining raises the film's levels against the substrate's, from where a common vacuum level puts them."}, "search": ["the learned potential PET-MAD, with D3's dispersion, relaxed 32 placings, and has a work of separation of 0.28 J/m² for this one", "Bi₂Te₃ ends, before relaxing and in one cell of its face, in Te, Bi at 1.7 Å", "BaGeO₃ ends, before relaxing and in one cell of its face, in O, Ba at 0.5 Å, GeO at 1.2 Å, O at 1.6 Å", "BaGeO₃ is chiral, and the search may have laid it in either hand"], "other_endings": [], "bonding": "shortest distance across 3.20 Å (O–Te, the film's atom first); contacts within 1.17 times their covalent radii and 0.7 Å of both atoms' shortest: Ba–Te 4.0 per nm² at 3.66–3.73 Å", "structure": {"cell_A": [[4.393, 0.0, 0.0], [0.0, 22.828, 0.0], [0.0, 0.0, 64.0]], "symbols": "Te Bi Te Bi Te Te Bi Te Bi Te Te Bi Te Bi Te Te Bi Te Bi Te Te Bi Te Bi Te Te Bi Te Bi Te Te Bi Te Bi Te Te Bi Te Bi Te Te Bi Te Bi Te Te Bi Te Bi Te Te Bi Te Bi Te Te Bi Te Bi Te Te Bi Te Bi Te Te Bi Te Bi Te Te Bi Te Bi Te Te Bi Te Bi Te Te Bi Te Bi Te Te Bi Te Bi Te O Ba O Ge O O Ge O Ba O O Ba O Ge O O Ge O Ba O O Ba O Ge O O Ge O Ba O O Ba O Ge O O Ge O Ba O O Ba O Ge O O Ge O Ba O O Ba O Ge O O Ge O Ba O O Ba O Ge O O Ge O Ba O O Ba O Ge O O Ge O Ba O O Ba O Ge O O Ge O Ba O O Ba O Ge O O Ge O Ba O O Ba O Ge O O Ge O Ba O O Ba O Ge O O Ge O Ba O", "substrate_atoms": 90, "positions_from_the_learned_potential_A": [[0.01, 0.0, 7.53], [2.2, 1.27, 9.24], [0.0, 2.54, 11.3], [0.0, 0.0, 13.34], [2.2, 1.27, 15.06], [0.0, 2.54, 18.07], [2.2, 3.8, 19.79], [2.2, 1.27, 21.83], [0.0, 2.54, 23.87], [2.2, 3.8, 25.59], [2.2, 1.27, 28.6], [4.39, 2.54, 30.32], [0.02, 0.03, 32.4], [2.19, 1.31, 34.5], [0.02, 2.56, 36.24], [2.2, 3.81, 7.53], [0.01, 5.08, 9.24], [2.2, 6.34, 11.3], [2.2, 3.8, 13.34], [4.39, 5.07, 15.06], [2.2, 6.34, 18.07], [4.39, 7.61, 19.79], [4.39, 5.07, 21.83], [2.2, 6.34, 23.87], [4.39, 7.61, 25.59], [0.0, 5.07, 28.6], [2.2, 6.34, 30.32], [2.19, 3.78, 32.33], [0.06, 5.0, 34.39], [2.21, 6.32, 36.03], [0.01, 7.61, 7.53], [2.2, 8.88, 9.24], [0.0, 10.15, 11.3], [0.0, 7.61, 13.34], [2.2, 8.88, 15.06], [0.0, 10.15, 18.07], [2.2, 11.41, 19.79], [2.2, 8.88, 21.83], [0.0, 10.15, 23.87], [2.2, 11.41, 25.59], [2.2, 8.88, 28.6], [4.39, 10.15, 30.32], [4.38, 7.6, 32.37], [2.12, 8.87, 34.35], [4.34, 10.12, 36.08], [2.2, 11.42, 7.53], [0.01, 12.69, 9.24], [2.2, 13.95, 11.3], [2.2, 11.41, 13.34], [4.39, 12.68, 15.06], [2.2, 13.95, 18.07], [4.39, 15.22, 19.79], [4.39, 12.68, 21.83], [2.2, 13.95, 23.87], [4.39, 15.22, 25.59], [0.0, 12.68, 28.6], [2.2, 13.95, 30.32], [2.17, 11.44, 32.4], [4.37, 12.72, 34.49], [2.16, 13.97, 36.23], [0.01, 15.22, 7.53], [2.2, 16.49, 9.24], [0.0, 17.76, 11.3], [0.0, 15.22, 13.34], [2.2, 16.49, 15.06], [0.0, 17.75, 18.07], [2.2, 19.02, 19.79], [2.2, 16.49, 21.83], [0.0, 17.75, 23.87], [2.2, 19.02, 25.59], [2.2, 16.49, 28.6], [4.39, 17.75, 30.32], [0.0, 15.2, 32.33], [2.12, 16.41, 34.39], [4.37, 17.74, 36.02], [2.2, 19.03, 7.53], [0.01, 20.3, 9.24], [2.2, 21.56, 11.3], [2.2, 19.02, 13.34], [4.39, 20.29, 15.06], [2.2, 21.56, 18.07], [4.39, 22.83, 19.79], [4.39, 20.29, 21.83], [2.2, 21.56, 23.87], [4.39, 22.83, 25.59], [0.0, 20.29, 28.6], [2.2, 21.56, 30.32], [2.21, 19.02, 32.37], [0.06, 20.3, 34.35], [2.24, 21.54, 36.09], [1.09, 20.26, 56.47], [3.23, 16.06, 56.05], [1.08, 17.37, 55.45], [0.83, 19.06, 55.29], [3.43, 19.12, 54.93], [1.23, 19.54, 53.58], [3.01, 19.7, 53.28], [3.27, 15.69, 53.22], [1.03, 16.94, 52.45], [3.3, 18.65, 51.95], [1.16, 15.79, 50.06], [3.42, 19.77, 49.57], [1.18, 18.53, 48.87], [1.44, 16.84, 48.73], [3.22, 16.72, 48.4], [1.03, 16.29, 47.06], [3.64, 16.17, 46.73], [3.37, 20.19, 46.6], [1.23, 18.95, 45.9], [3.35, 17.23, 45.4], [1.08, 20.08, 43.53], [3.22, 16.08, 43.01], [1.06, 17.32, 42.27], [0.79, 19.02, 42.2], [3.4, 19.17, 41.9], [1.21, 19.6, 40.55], [3.0, 19.69, 40.2], [3.29, 15.66, 40.03], [1.04, 16.95, 39.4], [3.27, 18.51, 39.0], [1.09, 3.14, 56.47], [3.23, 21.77, 56.05], [1.08, 0.24, 55.45], [0.83, 1.94, 55.29], [3.43, 2.0, 54.93], [1.23, 2.42, 53.58], [3.01, 2.57, 53.28], [3.27, 21.4, 53.22], [1.03, 22.64, 52.45], [3.3, 1.53, 51.95], [1.16, 21.49, 50.06], [3.42, 2.65, 49.57], [1.18, 1.4, 48.87], [1.44, 22.54, 48.73], [3.22, 22.43, 48.4], [1.03, 22.0, 47.06], [3.64, 21.88, 46.73], [3.37, 3.07, 46.6], [1.23, 1.83, 45.9], [3.35, 0.11, 45.4], [1.08, 2.95, 43.51], [3.2, 21.78, 43.01], [1.05, 0.2, 42.25], [0.79, 1.9, 42.18], [3.4, 2.05, 41.87], [1.21, 2.48, 40.53], [3.0, 2.56, 40.17], [3.25, 21.38, 40.09], [1.0, 22.65, 39.39], [3.25, 1.37, 38.97], [1.09, 8.85, 56.47], [3.23, 4.65, 56.05], [1.08, 5.95, 55.45], [0.83, 7.64, 55.29], [3.43, 7.71, 54.93], [1.23, 8.13, 53.58], [3.01, 8.28, 53.28], [3.27, 4.28, 53.22], [1.03, 5.52, 52.45], [3.3, 7.23, 51.95], [1.16, 4.37, 50.06], [3.42, 8.36, 49.57], [1.18, 7.11, 48.87], [1.44, 5.42, 48.73], [3.22, 5.31, 48.4], [1.03, 4.88, 47.06], [3.64, 4.76, 46.73], [3.37, 8.78, 46.6], [1.23, 7.53, 45.9], [3.35, 5.81, 45.4], [1.1, 8.66, 43.53], [3.22, 4.66, 43.01], [1.07, 5.9, 42.26], [0.81, 7.6, 42.2], [3.43, 7.75, 41.9], [1.24, 8.19, 40.55], [3.03, 8.27, 40.2], [3.26, 4.25, 40.02], [1.02, 5.54, 39.39], [3.3, 7.1, 39.0], [1.09, 14.56, 56.47], [3.23, 10.35, 56.05], [1.08, 11.66, 55.45], [0.83, 13.35, 55.29], [3.43, 13.41, 54.93], [1.23, 13.83, 53.58], [3.01, 13.99, 53.28], [3.27, 9.99, 53.22], [1.03, 11.23, 52.45], [3.3, 12.94, 51.95], [1.16, 10.08, 50.06], [3.42, 14.06, 49.57], [1.18, 12.82, 48.87], [1.44, 11.13, 48.73], [3.22, 11.01, 48.4], [1.03, 10.58, 47.06], [3.64, 10.47, 46.73], [3.37, 14.49, 46.6], [1.23, 13.24, 45.9], [3.35, 11.52, 45.4], [1.11, 14.36, 43.52], [3.23, 10.37, 43.01], [1.08, 11.61, 42.26], [0.82, 13.32, 42.18], [3.43, 13.47, 41.88], [1.24, 13.89, 40.53], [3.03, 13.97, 40.18], [3.29, 9.97, 40.1], [1.05, 11.23, 39.41], [3.31, 12.78, 38.99]], "relaxed_positions_A": [[0.01, 0.0, 7.53], [2.2, 1.27, 9.24], [0.0, 2.54, 11.3], [0.0, 0.0, 13.34], [2.2, 1.27, 15.06], [0.0, 2.54, 18.07], [2.2, 3.8, 19.79], [2.2, 1.27, 21.83], [0.0, 2.54, 23.87], [2.2, 3.8, 25.59], [2.2, 1.27, 28.6], [4.39, 2.54, 30.32], [0.02, 0.03, 32.4], [2.2, 1.31, 34.48], [0.02, 2.57, 36.22], [2.2, 3.81, 7.53], [0.01, 5.08, 9.24], [2.2, 6.34, 11.3], [2.2, 3.8, 13.34], [4.39, 5.07, 15.06], [2.2, 6.34, 18.07], [4.39, 7.61, 19.79], [4.39, 5.07, 21.83], [2.2, 6.34, 23.87], [4.39, 7.61, 25.59], [0.0, 5.07, 28.6], [2.2, 6.34, 30.32], [2.19, 3.79, 32.34], [0.07, 5.02, 34.39], [2.23, 6.33, 36.05], [0.01, 7.61, 7.53], [2.2, 8.88, 9.24], [0.0, 10.15, 11.3], [0.0, 7.61, 13.34], [2.2, 8.88, 15.06], [0.0, 10.15, 18.07], [2.2, 11.41, 19.79], [2.2, 8.88, 21.83], [0.0, 10.15, 23.87], [2.2, 11.41, 25.59], [2.2, 8.88, 28.6], [4.39, 10.15, 30.32], [4.38, 7.62, 32.36], [2.14, 8.88, 34.35], [4.35, 10.13, 36.08], [2.2, 11.42, 7.53], [0.01, 12.69, 9.24], [2.2, 13.95, 11.3], [2.2, 11.41, 13.34], [4.39, 12.68, 15.06], [2.2, 13.95, 18.07], [4.39, 15.22, 19.79], [4.39, 12.68, 21.83], [2.2, 13.95, 23.87], [4.39, 15.22, 25.59], [0.0, 12.68, 28.6], [2.2, 13.95, 30.32], [2.17, 11.44, 32.39], [4.38, 12.72, 34.47], [2.17, 13.98, 36.21], [0.01, 15.22, 7.53], [2.2, 16.49, 9.24], [0.0, 17.76, 11.3], [0.0, 15.22, 13.34], [2.2, 16.49, 15.06], [0.0, 17.75, 18.07], [2.2, 19.02, 19.79], [2.2, 16.49, 21.83], [0.0, 17.75, 23.87], [2.2, 19.02, 25.59], [2.2, 16.49, 28.6], [4.39, 17.75, 30.32], [-0.0, 15.2, 32.34], [2.12, 16.44, 34.39], [4.36, 17.75, 36.04], [2.2, 19.03, 7.53], [0.01, 20.3, 9.24], [2.2, 21.56, 11.3], [2.2, 19.02, 13.34], [4.39, 20.29, 15.06], [2.2, 21.56, 18.07], [4.39, 22.83, 19.79], [4.39, 20.29, 21.83], [2.2, 21.56, 23.87], [4.39, 22.83, 25.59], [0.0, 20.29, 28.6], [2.2, 21.56, 30.32], [2.21, 19.03, 32.36], [0.05, 20.3, 34.35], [2.24, 21.54, 36.09], [1.11, 20.27, 56.46], [3.25, 16.07, 56.04], [1.1, 17.37, 55.45], [0.85, 19.06, 55.29], [3.45, 19.13, 54.93], [1.25, 19.55, 53.58], [3.03, 19.7, 53.28], [3.29, 15.7, 53.22], [1.05, 16.94, 52.44], [3.32, 18.65, 51.94], [1.18, 15.79, 50.06], [3.44, 19.78, 49.57], [1.19, 18.53, 48.86], [1.46, 16.84, 48.73], [3.24, 16.73, 48.4], [1.05, 16.3, 47.06], [3.66, 16.18, 46.73], [3.39, 20.2, 46.59], [1.25, 18.95, 45.89], [3.37, 17.23, 45.4], [1.08, 20.08, 43.52], [3.22, 16.07, 43.02], [1.06, 17.32, 42.27], [0.79, 19.02, 42.2], [3.41, 19.16, 41.89], [1.21, 19.6, 40.55], [3.0, 19.69, 40.2], [3.29, 15.67, 40.04], [1.05, 16.95, 39.44], [3.27, 18.52, 38.99], [1.11, 3.15, 56.46], [3.25, 21.77, 56.04], [1.1, 0.25, 55.45], [0.85, 1.94, 55.29], [3.45, 2.0, 54.93], [1.25, 2.43, 53.58], [3.03, 2.58, 53.28], [3.29, 21.41, 53.22], [1.05, 22.65, 52.44], [3.32, 1.53, 51.94], [1.18, 21.5, 50.06], [3.44, 2.66, 49.57], [1.19, 1.41, 48.86], [1.46, 22.55, 48.73], [3.24, 22.43, 48.4], [1.05, 22.0, 47.06], [3.66, 21.89, 46.73], [3.39, 3.08, 46.59], [1.25, 1.83, 45.89], [3.37, 0.11, 45.4], [1.08, 2.95, 43.51], [3.2, 21.78, 43.02], [1.05, 0.19, 42.25], [0.78, 1.9, 42.18], [3.4, 2.05, 41.86], [1.2, 2.48, 40.53], [2.99, 2.56, 40.16], [3.25, 21.39, 40.1], [1.0, 22.65, 39.43], [3.24, 1.38, 38.95], [1.11, 8.86, 56.46], [3.25, 4.65, 56.04], [1.1, 5.96, 55.45], [0.85, 7.65, 55.29], [3.45, 7.71, 54.93], [1.25, 8.13, 53.58], [3.03, 8.29, 53.28], [3.29, 4.29, 53.22], [1.05, 5.53, 52.44], [3.32, 7.24, 51.94], [1.18, 4.38, 50.06], [3.44, 8.36, 49.57], [1.19, 7.12, 48.86], [1.46, 5.43, 48.73], [3.24, 5.31, 48.4], [1.05, 4.88, 47.06], [3.66, 4.77, 46.73], [3.39, 8.78, 46.59], [1.25, 7.54, 45.89], [3.37, 5.82, 45.4], [1.1, 8.66, 43.52], [3.22, 4.65, 43.02], [1.07, 5.89, 42.26], [0.81, 7.6, 42.19], [3.43, 7.74, 41.89], [1.24, 8.19, 40.55], [3.03, 8.28, 40.2], [3.25, 4.25, 40.03], [1.01, 5.54, 39.43], [3.3, 7.11, 38.98], [1.11, 14.56, 56.46], [3.25, 10.36, 56.04], [1.1, 11.66, 55.45], [0.85, 13.36, 55.29], [3.45, 13.42, 54.93], [1.25, 13.84, 53.58], [3.03, 13.99, 53.28], [3.29, 9.99, 53.22], [1.05, 11.24, 52.44], [3.32, 12.95, 51.94], [1.18, 10.09, 50.06], [3.44, 14.07, 49.57], [1.19, 12.82, 48.86], [1.46, 11.14, 48.73], [3.24, 11.02, 48.4], [1.05, 10.59, 47.06], [3.66, 10.47, 46.73], [3.39, 14.49, 46.59], [1.25, 13.24, 45.89], [3.37, 11.52, 45.4], [1.1, 14.37, 43.51], [3.23, 10.36, 43.02], [1.08, 11.61, 42.27], [0.82, 13.31, 42.19], [3.44, 13.46, 41.87], [1.25, 13.89, 40.53], [3.04, 13.97, 40.17], [3.29, 9.97, 40.1], [1.06, 11.23, 39.44], [3.31, 12.79, 38.97]], "largest_force_eV_per_A": 0.075}, "notes_on_the_results": {"warnings": ["Spin–orbit coupling may close or invert Bi₂Te₃'s gap, so its edges may be out by a few tenths of an eV.", "The comparison with measurements had no search of the whole zone, and took every spin–orbit shift from r²SCAN, so it doesn't test how the edges of Bi₂Te₃ are found here."]}, "run_times": ["structure search with the learned potential PET-MAD and D3 (210 atoms): 503 s on 16 vCPUs (AMD EPYC).", "r²SCAN+rVV10 potentials and edges of a bulk crystal in our DFT code, 2 runs (5 to 20 atoms): 7 to 19 s each on 16 vCPUs (AMD EPYC).", "HSE06 band edges of a bulk crystal in our DFT code (5 atoms): 10 s on 16 vCPUs (AMD EPYC).", "HSE06 band edges of a bulk crystal in our DFT code (20 atoms): 12 s on 60 vCPUs (AMD EPYC).", "r²SCAN+rVV10 relaxation of a slab in our DFT code (210 atoms): 1,203 s on 60 vCPUs (Intel Xeon).", "r²SCAN+rVV10 single point of a slab in our DFT code (210 atoms): 440 s on 60 vCPUs (Intel Xeon).", "r²SCAN+rVV10 relaxation of a slab in our DFT code, 2 runs (90 to 120 atoms): 57 to 327 s each on 16 vCPUs (AMD EPYC, Intel Xeon).", "r²SCAN+rVV10 single point of a slab in our DFT code, 2 runs (90 to 120 atoms): 63 to 227 s each on 16 vCPUs (AMD EPYC, Intel Xeon).", "HSE06 band edges of Bi₂Te₃, at listed points and over the zone, in our DFT code (5 atoms): 14 s on 16 vCPUs (AMD EPYC).", "HSE06 band edges of Bi₂Te₃ over the zone, without and with spin–orbit coupling, each started from r²SCAN, in our DFT code (5 atoms): 174 s on 16 vCPUs (Intel Xeon).", "HSE06 band edges of BaGeO₃, at listed points and over the zone, in our DFT code (20 atoms): 22 s on 16 vCPUs (AMD EPYC)."]}